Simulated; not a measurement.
{"formula": "Y2GeAt2", "space_group": "R-3m", "property": "orbital make-up of the electronic states", "method": {"name": "r²SCAN+rVV10, with Löwdin's projections of the states", "program": "our DFT code", "known_error": "In our tests on 61 crystals, our DFT code and VASP agreed within 0.05 eV on a centre and 1 point on a share nine times in ten, but another choice of orbitals often changes a share by 10 to 60% of itself, and typically moves a centre by 0.1 eV, or by 0.3 for an early metal's d and 0.7 for a metal's p."}, "notes": ["Our DFT code projects the states on free atoms' orbitals, made orthogonal by Löwdin's method, and our own script averages over energy, so counts and shares are approximate.", "A shell's centre is the mean energy of the middle 80% of its filled states, over all its element's atoms, and its marks are the means around their 10% and 90% points. Its count includes its share of the bonds, so a formally empty shell has one too.", "Energies are from the valence-band top, and states are counted down to −17 eV. A shell may have gaps between its marks, so its centre is a mean and needn't be a level. Weight in a distant band can pull a mark far out, and the centre too.", "The shares of the highest filled and the lowest empty state are means over any states that are degenerate with them. Those within 0.3 eV can differ, since a flatter band nearby can outweigh that state.", "The rest of the states lies in shells that aren't named, such as most elements' outer s, or in no orbital, as between the atoms. Most metals' empty p shells aren't projected on, so their neighbours' counts and shares take in part of that weight.", "The d shell of Y is wide enough to take in part of the neighbours' states, so its weight in the filled states can be too high.", "These states are calculated without spin–orbit coupling, which would split At 6p, and could mix or swap the make-up of the band edges.", "The remaining notes are on the crystal's structure and ground state.", "Nearly all the compounds of At from which the hull is built are copies of like elements' compounds, so a missing competing phase is likelier than usual.", "Spin–orbit coupling, left out unless a result names it, is strong in At. In our r²SCAN tests it raised four astatides' formation energies by 0.2 eV per At atom, lowered KAtF₄'s by as much, and narrowed the astatides' gaps by up to 0.9 eV.", "With spin–orbit coupling a gap in r²SCAN+rVV10 is usually too narrow, so it needn't be nearer the real one than the gap without."], "caution": "The crystal's structure or ground state is in some doubt; see the notes after the results.", "structure": {"cell": {"a": 4.255, "c": 32.392}, "sites": [["Y", "6c", 0, 0, 0.3807], ["Ge", "3a", 0, 0, 0], ["At", "6c", 0, 0, 0.2207]], "relaxed_in": "r²SCAN+rVV10", "starting_structure": "a guess, made by putting other elements into another crystal's structure, with its cell estimated from like compounds, by learned potentials and a fit to DFT's volumes"}, "values": {"filled_shells": {"Y 4d": {"electrons_per_atom": 1.9, "centre_eV": -2.2, "lower_mark_eV": -7.3, "upper_mark_eV": -0.6}, "Ge 4s": {"electrons_per_atom": 1.4, "centre_eV": -7.61, "lower_mark_eV": -8.0, "upper_mark_eV": -6.6}, "Ge 4p": {"electrons_per_atom": 3.4, "centre_eV": -1.16, "lower_mark_eV": -2.7, "upper_mark_eV": -0.5}, "At 6p": {"electrons_per_atom": 5.2, "centre_eV": -3.15, "lower_mark_eV": -4.3, "upper_mark_eV": -1.9}}, "shares_within_0.3_eV_of_the_valence_band_top_percent": {"Ge 4p": 45, "Y 4d": 37, "At 6p": 17, "the rest": 1}, "shares_within_0.3_eV_of_the_conduction_band_bottom_percent": {"Y 4d": 90, "At 6p": 5, "Ge 4p": 3, "the rest": 3}, "shares_of_the_highest_filled_state_percent": {"Ge 4p": 43, "Y 4d": 30, "At 6p": 26, "the rest": 1}, "shares_of_the_lowest_empty_state_percent": {"Y 4d": 95, "At 6p": 3, "the rest": 3}}, "ground_state": {"method": "r²SCAN+rVV10", "program": "our DFT code", "energy_above_hull_meV_per_atom": 0, "magnetic_order": "none"}, "notes_on_the_results": {"notes": ["The remaining notes are on the crystal's structure and ground state.", "In r²SCAN+rVV10, a gap as narrow as this crystal's is often half the real one, or less.", "Spin–orbit coupling takes the ground state's density of states at the Fermi level from 0.00 to 0.03 per eV per atom."]}, "run_times": {"this_property": ["Our DFT code, r²SCAN+rVV10 single point with density of states (5 atoms, 8×8×8 k-mesh, 15×15×15 k-mesh for the density of states): 28 s on 16 vCPUs (Intel Xeon)."]}}